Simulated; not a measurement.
{"material": "amorphous Si₆₄La₂₉Ti₇ oxide", "family": "silicate, aluminate and oxynitride glasses", "design": {"Al": 0, "Mg": 0, "Sr": 0, "La": 29, "Y": 0, "Sc": 0, "Ta": 0, "Ti": 7, "nitrogen": 0}, "nominal_atomic_percent": {"Si": 22.42, "La": 10.16, "Ti": 2.45, "O": 64.97}, "method": "One small cell of this glass, which a learned potential quenched from the melt. r²SCAN in the DFT code relaxed the atoms without spin, in a cell whose volume the potential had set, and HSE06 was run on the result. A gap lies between a cell's highest filled and lowest empty levels at Γ, so tail and defect states count. The formation energy is from the elements' crystals and O₂ and N₂ molecules, with no correction. The quench is many orders of magnitude faster than any real melt's, and the glass has no hydrogen or pores, so a deposited film may be denser or lighter. This composition may crystallise or unmix when it is really melted.", "check_against_measurements": "None of these values has been checked against measurements.", "atoms_in_the_cell": {"La": 8, "O": 52, "Si": 18, "Ti": 2}, "shows_crystalline_order": false, "formation_energy_ev_per_atom": -3.156, "r2scan_gap_ev": 3.231, "hse06_gap_ev": 4.45, "relaxation": {"converged": true, "steps": 7, "energy_change_ev": -0.223, "largest_force_left_ev_per_angstrom": 0.065}, "structure_from_the_learned_potential": {"cubic_cell_side_angstrom": 10.595, "positions_angstrom": {"La": [[9.301, 5.039, 6.413], [4.72, 0.531, 5.848], [8.569, 3.488, 1.97], [0.892, 1.006, 4.258], [2.327, 10.126, 8.332], [1.961, 7.561, 5.654], [5.173, 7.273, 6.95], [2.759, 3.655, 6.318]], "O": [[7.099, 3.708, 6.197], [6.419, 7.557, 4.685], [7.365, 1.108, 2.071], [4.4, 9.33, 9.185], [6.341, 2.586, 0.427], [9.134, 6.178, 4.099], [8.603, 2.672, 7.894], [8.723, 7.719, 10.159], [0.063, 2.866, 6.327], [6.754, 5.247, 0.608], [0.629, 8.294, 0.573], [4.735, 0.748, 1.69], [9.256, 8.44, 5.463], [4.401, 4.222, 10.468], [3.812, 9.065, 6.505], [1.08, 2.266, 1.86], [0.246, 1.338, 8.589], [1.212, 0.134, 0.079], [6.811, 1.456, 4.644], [0.849, 9.674, 6.225], [5.25, 6.585, 2.378], [6.924, 3.832, 3.542], [0.053, 6.237, 9.566], [3.212, 0.316, 3.834], [1.818, 7.792, 8.178], [2.024, 3.06, 9.924], [5.94, 7.79, 0.157], [7.952, 9.8, 3.752], [6.864, 8.689, 8.553], [2.495, 5.601, 9.556], [2.133, 3.264, 4.033], [2.367, 4.55, 1.506], [3.754, 5.679, 6.872], [6.465, 10.462, 10.517], [1.047, 6.873, 3.645], [6.051, 1.619, 7.51], [4.797, 2.976, 5.166], [5.007, 9.14, 3.129], [9.246, 1.682, 3.634], [6.524, 3.977, 8.813], [9.464, 8.946, 7.994], [0.918, 5.567, 7.189], [7.644, 7.416, 2.214], [0.118, 4.439, 2.97], [2.848, 9.406, 1.621], [9.618, 2.633, 0.156], [3.903, 7.138, 4.587], [9.897, 6.273, 1.521], [9.372, 0.517, 6.473], [0.484, 10.058, 2.632], [8.138, 6.592, 7.673], [2.875, 1.373, 6.834]], "Si": [[3.902, 10.213, 2.562], [1.242, 9.626, 1.303], [9.921, 1.83, 7.354], [8.329, 7.919, 8.578], [6.457, 6.771, 1.297], [6.35, 3.085, 4.816], [2.796, 4.348, 10.528], [9.841, 9.525, 6.515], [1.38, 6.307, 8.603], [1.54, 3.636, 2.587], [5.089, 7.579, 3.646], [10.133, 7.179, 0.188], [5.976, 4.039, 10.345], [6.163, 1.041, 0.984], [5.845, 9.117, 9.809], [7.917, 0.794, 3.592], [10.416, 6.069, 3.07], [6.986, 2.879, 7.669]], "Ti": [[8.087, 7.956, 3.971], [0.618, 1.943, 10.481]]}}, "structure_relaxed_by_dft": {"cubic_cell_side_angstrom": 10.595, "positions_angstrom": {"La": [[9.294, 5.035, 6.36], [4.742, 0.493, 5.866], [8.606, 3.45, 1.986], [0.916, 0.986, 4.238], [2.328, 10.091, 8.339], [2.007, 7.555, 5.631], [5.159, 7.193, 6.972], [2.751, 3.636, 6.312]], "O": [[7.074, 3.714, 6.255], [6.471, 7.58, 4.638], [7.347, 1.158, 2.1], [4.434, 9.391, 9.207], [6.303, 2.591, 0.45], [9.168, 6.244, 4.078], [8.606, 2.667, 7.93], [8.738, 7.736, 10.158], [0.025, 2.874, 6.311], [6.738, 5.251, 0.605], [0.639, 8.296, 0.563], [4.729, 0.737, 1.713], [9.202, 8.478, 5.473], [4.38, 4.236, 10.457], [3.805, 9.011, 6.539], [1.034, 2.27, 1.852], [0.278, 1.354, 8.548], [1.195, 0.138, 0.088], [6.812, 1.467, 4.672], [0.845, 9.668, 6.199], [5.255, 6.562, 2.366], [7.015, 3.878, 3.629], [0.053, 6.24, 9.558], [3.2, 0.264, 3.846], [1.797, 7.78, 8.158], [2.019, 3.047, 9.934], [5.929, 7.805, 0.154], [7.934, 9.829, 3.725], [6.896, 8.715, 8.564], [2.477, 5.575, 9.507], [2.1, 3.255, 4.021], [2.333, 4.559, 1.494], [3.64, 5.705, 6.882], [6.489, 10.478, 10.551], [1.095, 6.863, 3.596], [6.074, 1.585, 7.577], [4.802, 2.977, 5.194], [4.989, 9.109, 3.116], [9.241, 1.709, 3.635], [6.505, 3.97, 8.839], [9.506, 8.944, 7.994], [0.865, 5.57, 7.167], [7.63, 7.433, 2.199], [0.098, 4.443, 2.98], [2.845, 9.415, 1.594], [9.622, 2.631, 0.113], [3.999, 7.063, 4.626], [9.911, 6.277, 1.505], [9.363, 0.519, 6.475], [0.489, 10.015, 2.648], [8.156, 6.612, 7.668], [2.897, 1.329, 6.815]], "Si": [[3.887, 10.191, 2.559], [1.239, 9.627, 1.301], [9.909, 1.836, 7.344], [8.357, 7.937, 8.573], [6.451, 6.78, 1.287], [6.357, 3.102, 4.847], [2.765, 4.354, 10.521], [9.849, 9.534, 6.513], [1.357, 6.302, 8.573], [1.52, 3.631, 2.573], [5.109, 7.56, 3.633], [10.145, 7.183, 0.176], [5.951, 4.035, 10.362], [6.149, 1.049, 1.014], [5.873, 9.152, 9.809], [7.903, 0.827, 3.612], [10.445, 6.084, 3.052], [6.985, 2.851, 7.71]], "Ti": [[8.118, 8.01, 3.944], [0.599, 1.928, 10.442]]}}, "run_times": ["a learned potential's quench at 7 K/ps in LAMMPS, 4 melts to a run, 4 runs (397 to 402 atoms): 3,410 to 3,526 s each on 4 vCPUs (AMD EPYC).", "a learned potential's quench of 6 small cells in LAMMPS (80 atoms): 192 s on 4 vCPUs (AMD EPYC).", "r²SCAN relaxation, 6 runs (80 atoms): 50 to 160 s each on 16 vCPUs (AMD EPYC, Intel Xeon).", "r²SCAN single point, 6 runs (80 atoms): 8 to 12 s each on 16 vCPUs (AMD EPYC, Intel Xeon).", "HSE06 single point, 6 runs (80 atoms): 18 to 43 s each on 16 vCPUs (AMD EPYC, Intel Xeon)."]}